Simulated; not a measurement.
{"formula": "Ba2PmAg5S6", "space_group": "C2/m", "property": "effective masses", "method": {"name": "r²SCAN without spin–orbit coupling or phonons, as the bare bands' conductivity masses, averaged over each edge's carriers at 300 K", "program": "Our DFT code and BoltzTraP2 26.3.1", "known_error": "We have no test with 4f electrons in the core, and in our tests against HSE06 with spin–orbit coupling, r²SCAN's mean masses were 8% off for the electrons of 12 semiconductors and 13% off for the holes of nine, which were mostly too light."}, "notes": ["A carrier's mass is the harmonic mean over directions.", "The distance to the next band is the least at one k-point, among the states within 0.1 eV of the edge.", "Real 4f levels, which are left out, can lie within the gap, and then take the place of a band edge.", "Coordinates of k are in the reciprocal axes of the conventional cell.", "The remaining notes are on the crystal's structure and ground state.", "Pm is calculated as trivalent, with its 4f electrons held in the core, so their moment and levels are left out. Its PAW file is pslibrary's, regenerated with an added f projector that was set by agreement with VASP.", "r²SCAN puts Cu's and Ag's filled d levels too high, so such a compound's gap is typically 0.6 to 1.1 eV too narrow, and can close."], "structure": {"cell": {"a": 14.005, "b": 4.222, "c": 11.225, "beta": 94.84}, "sites": [["Ag", "2a", 0, 0, 0], ["Ag", "4i", 0.0189, 0, 0.2539], ["Ag", "4i", 0.3555, 0, 0.0381], ["Ba", "4i", 0.252, 0, 0.7063], ["Pm", "2d", 0, 0.5, 0.5], ["S", "4i", 0.1293, 0, 0.4506], ["S", "4i", 0.158, 0, 0.1006], ["S", "4i", 0.4131, 0, 0.2616]], "relaxed_in": "r²SCAN", "starting_structure": "a guess, made by putting other elements into another crystal's structure, and relaxing or resizing it with learned potentials"}, "values": {"electron_mass_mₑ": 0.6, "electron_masses_by_direction_mₑ": {"along b": 0.34, "at 15° from a": 0.61, "at 15° from the normal to the ab plane": 2.5}, "electron_density_of_states_mass_mₑ": 0.71, "effective_density_of_conduction_states_at_300_K_per_cm3": 1.5e+19, "conduction_bottom_at": "zone-boundary point k = (1, 0, −0.5)", "distance_to_the_next_conduction_band_eV": 0.74, "hole_mass_mₑ": 1.1, "hole_masses_by_direction_mₑ": {"along b": 0.59, "at 19° from [10−1]": 1.5, "at 7° from [101]": 2.5}, "hole_density_of_states_mass_mₑ": 1.1, "effective_density_of_valence_states_at_300_K_per_cm3": 3e+19, "valence_top_at": "Γ", "distance_to_the_next_valence_band_eV": 0.29}, "ground_state": {"method": "r²SCAN", "program": "our DFT code", "energy_above_hull_meV_per_atom": 0, "magnetic_order_without_4f_moments": "none"}, "run_times": {"this_property": ["Our DFT code, r²SCAN single point with band energies, 5 runs (14 atoms, 36 k-points): from 12 s (bands at 50 k-points) to 25 s (bands at 320 k-points) on 16 vCPUs (Intel Xeon), summing to 98 s.", "Our DFT code, r²SCAN single point with band energies (14 atoms, 36 k-points, bands at 30 k-points): 24 s on 4 vCPUs (Intel Xeon).", "BoltzTraP2, band interpolation and Boltzmann transport (14 atoms, 4 bands, 493 irreducible k-points): 17 s on 4 vCPUs (AMD EPYC).", "Together these used 29 vCPU-minutes."]}}